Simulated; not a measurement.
{"formula": "CmTc2O8", "space_group": "Fm-3m", "property": "magnetic ordering temperature, exchange couplings and magnons", "method": {"name": "r²SCAN linear response, with a classical Monte Carlo", "program": "The DFT code and UppASD 6.0.2", "known_error": "Our tests had too few crystals with such spins to give its error, but a weak ferromagnet's temperature can be over ten times too high."}, "notes": ["These values belong to the calculated collinear order, which may well not be the real one, and another order would have others.", "The spins are turned slightly, with all the electrons free to relax, and the energy is mapped on E = −Σ J e·e over pairs of unit vectors, so a positive J favours parallel spins.", "The response is on a k-mesh of 432 points, with 122 empty bands and a smearing of 0.1 eV.", "The Curie–Weiss temperature is much rougher than an ordering temperature, and can have the wrong sign where couplings compete.", "The remaining notes are on the crystal's structure and ground state.", "Nearly all the compounds of Cm from which the hull is built are copies of like elements' compounds, so a missing competing phase is likelier than usual.", "Without a U, r²SCAN can turn an insulating oxide or halide with moments into a metal.", "r²SCAN can choose the wrong magnetic order in a metal."], "caution": "Some of these results are doubtful; see the notes after them.", "values": {"curie_temperature_K": null}, "structure": {"cell": {"a": 9.589}, "sites": [["Cm", "4a", 0, 0, 0], ["Tc", "8c", 0.25, 0.25, 0.25], ["O", "32f", 0.1458, 0.1458, 0.1458]], "relaxed_in": "r²SCAN", "starting_structure": "a guess, made by putting other elements into another crystal's structure, with its cell estimated from like compounds, by learned potentials and a fit to DFT's volumes"}, "ground_state": {"method": "r²SCAN", "program": "dft", "energy_above_hull_meV_per_atom": 0, "magnetic_order": "ferromagnetic"}, "notes_on_the_results": {"notes": ["Because of the f moments of Cm, none of the figures below is given as a value.", "An oxide or a halide without a gap is often a false metal, whose couplings can be far from the real crystal's.", "In this calculation it is a metal. Its spins are Cm 6.29 μB, with what they induce around them. The moment on Tc (0.14 μB) counts as induced, and not as a spin. Spin–orbit coupling is left out, and the functional describes the f moments of Cm badly, so what follows may be far from the truth.", "The chief couplings in meV, each with the first atom's number of such neighbours: Cm–Cm +0.54 (12 at 6.78 Å), +0.35 (6 at 9.59 Å), +0.11 (24 at 11.74 Å).", "All of one atom's couplings add up to: Cm +8.53 meV. The model fades them out between 7 and 14 Å, and each sum is of the faded ones, though the chief couplings are given whole.", "In the model this order is stable against every small turn, so no spiral, canting or other order lies lower.", "In a classical Monte Carlo (UppASD) it orders at 28 K, against 33 K in mean field. The Curie–Weiss temperature is +33 K.", "Magnons, by UppASD's linear spin-wave theory without anisotropy: their band is 3.2 meV wide, and the stiffness D of ħω = Dq² is 27 meV Å². That is an exchange stiffness A of 0.31 pJ/m. The higher magnons would be broadened by the electrons' spin flips.", "The remaining notes are on the crystal's structure and ground state.", "The ground state's Fermi level lies about 0.5 eV above a gap of about 1.9 eV, with 1 electron between them for every 11 atoms."]}, "run_times": {"this_property": ["r²SCAN single point (11 atoms, 4×4×4 k-mesh, spin-polarised, light settings): 13 s on 4 vCPUs (Intel Xeon).", "r²SCAN single point with exchange couplings (11 atoms, 432 k-points, spin-polarised): 4.3 min on 16 vCPUs (Intel Xeon).", "UppASD, classical Heisenberg Monte Carlo temperature scan with the model's ground state and spin waves (1 spin and 27 couplings per cell, supercells of some thousands of spins): 19 s on 16 vCPUs (AMD EPYC).", "Together these used 74 vCPU-minutes."]}}